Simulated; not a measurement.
{"material": "Im-3m Ta(110) on Pbcn ZnTa₂O₆(010)", "family": "metals on semiconductors and insulators", "design": {"substrate": "ZnTa2O6", "film": "Ta", "fit": 1}, "method": "Our DFT code. r²SCAN+rVV10 with PAW at 480 eV and a dipole correction, on two stoichiometric slabs that meet at one interface, in vacuum. A metal's slab is about 12 Å thick, and another's about 18 to 22 Å, or less in the densest crystals. The learned potential PET-MAD, with D3, thins the strained film, relaxes each slab's far face, and searches the placings of a few stored endings. It moves a magnetic metal, and some other magnets, only as a whole, and those thin as a usual metal does. For up to three pairs of endings, DFT then relaxes up to 6 Å on each side of the interface, with the rest of the film rigid, and the same atoms of each slab alone. The values are those of the pair with the highest work of separation less the cost of its two cuts, which is the potential's less what the bare slabs gain in DFT. Band edges are the unstrained bulk crystals' in HSE06, plus spin–orbit shifts from r²SCAN in VASP where an element is as heavy as Cu (in a magnet, only with Se, Br, Te or I). They are lined up by the atoms' potentials in each slab's middle, and followed to the interface along any field there. Where a metal's carriers enter r²SCAN's own bands, they are read just behind the relaxed atoms. The crystals were relaxed once beforehand in VASP's r²SCAN+rVV10, and PET-MAD ranked their faces.", "check_against_measurements": {"summary": "The barriers were compared with published measurements on 249 pairs, whatever face was measured and with a pair's two barriers related by its measured gap, and were 0.45 eV off for electrons and 0.53 for holes (root mean square), with the largest misses on wide gaps. Their differences between two substrates under one metal beat predicting none, though for electrons only narrowly without the gaps of over 5 eV, but those between two metals on one substrate didn't: they were 0.44 eV off against 0.38, though 70% of those measured at 0.2 eV or more had the right sign. The works were compared with those of 62 pairs, mostly from liquid drops on ceramics or glass and then raised by 28% (the median by which the solid metals' calculated surface energies exceed their liquids' measured surface tensions), and were 0.76 J/m² too high on average, most of all on nitrides, SiC and diamond, and their differences were worse than predicting none (1.04 against 0.54 J/m²). The dipole is unchecked. Where two metals' barriers were calculated to differ by 0.65 eV or more, the measured difference was typically a third of that, so a ranking of metals is the calculation's, and may not hold in real contacts. The 25 electron barriers that were calculated at 0.6 eV or less, with 1.5 eV or more for holes, were 0.5 eV too low on average. About a fifth of the library was added after this comparison: most of its magnets, ordered alloys and semimetals, every crystal of over 24 atoms, and those with Pr, Nd or a noble gas. Eleven electron barriers with those metals, seven of them Cr's, were then 0.77 eV off, or 0.43 without Cr on BN, which was 2.2 eV too low. Three more were stopped unfinished.", "properties": {"electron barrier": {"bar": "missed, with an error in a change of substrate of 0.63 eV, against a bar of 0.40 and 1.31 for predicting no change", "least_change_taken_as_resolved": "0.65 eV"}, "hole barrier": {"bar": "missed, with an error in a change of substrate of 0.80 eV, against a bar of 0.40 and 1.71 for predicting no change", "least_change_taken_as_resolved": "0.8 eV"}}, "failed": {"a barrier's change between two metals on one substrate": "an error of 0.44 eV, against a bar of 0.40 and 0.38 for predicting no change", "work of separation": "an error in a change of 1.04 J/m², against a bar of 0.45 and 0.54 for predicting no change"}}, "known_limit": "Against measurements of liquid metals on crystals with a gap, this method's works of separation did worse than predicting no change. They are those of ideal, clean faces, and can be many times the measured ones, above all on diamond, SiC and nitrides.", "no_result": "The band edges of bulk ZnTa₂O₆ couldn't be calculated, so no DFT was run on the interface. The electrons did not reach self-consistency.", "run_times": ["r²SCAN+rVV10 potentials and edges of a bulk crystal in our DFT code (36 atoms): 16 s on 16 vCPUs (Intel Xeon).", "HSE06 band edges of a bulk crystal in our DFT code (36 atoms): 21 s on 60 vCPUs (AMD EPYC).", "a step, with no result: 999 s on 16 vCPUs (AMD EPYC).", "structure search with the learned potential PET-MAD and D3 (138 atoms): 285 s on 16 vCPUs (AMD EPYC)."]}